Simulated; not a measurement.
{"property": "segregation of a dopant, solute or vacancy to a planar fault", "host": "GaN", "host_structure": "zinc-blende", "fault": "intrinsic stacking fault on (1 1 1)", "guest": "Zr on a site of Ga, at a charge of +1", "series": ["Guests on sites of Ga at the intrinsic stacking fault on (1 1 1) in zinc-blende GaN"], "definition": "A segregation energy is that of the cell with the guest at a site, less that with it at the reference, 10.1 Å from the fault's middle. A negative one means that the fault binds the guest. The cell has a uniform background of opposite charge, and no free carriers. The record is for this charge alone, which needn't be the stable one. The fault is polar: in r²SCAN an electron's potential energy steps by +0.177 eV across it, as the height rises towards the cation face. So a positive guest lies 0.177 eV higher anywhere below the fault, until free carriers screen the step. Its energies are shifted to count from the crystal on the other side, with the repeated cell's own field taken out. Every method takes r²SCAN's step, so they agree more than they otherwise would.", "method": "r²SCAN, with plane waves and PAW, in a fixed periodic cell of 192 sites, in which the faults lie 21 Å apart and the guest 11.0 Å from its images. The learned potential PET-MAD, which knows no charge, relaxed 24 starts, with the guest or its neighbours pushed off each site. r²SCAN relaxed every atom, from each ideal site, shaken and without symmetry. The plane waves faded out smoothly about a cutoff of 510 eV, with Gaussian smearing of 0.01 eV, and energies are taken to zero width. The k-mesh was 2×2×1, shifted off Γ. The DFT code's search for lower electronic states ran on each final structure, and included magnetic ones. HSE06 and PBEsol repeated the main sites as single points on r²SCAN's structures, at 480 and 480 eV. The structures were scaled by 1.000 for PBEsol, which brings the pure host to that functional's own volume. There is no spin–orbit coupling, and no vibration or temperature. Neighbours are listed out to 2.38 Å, or to 1.22 times the nearest one's distance if that is more.", "known_errors": "No segregation energy has been checked against a measurement. Wider or longer cells moved ten guests' energies by 0.003 eV (3%) on average, and at most by 0.019. A search with about three times the starts, and harder shakes, changed one of 32 cases drawn at random by over 0.01 eV: an interstitial H, by 0.08. None of those guests had a lone pair.", "segregation_energy_on_the_site_nearest_the_fault's_middle_eV": {"r2SCAN": -0.042, "HSE06": -0.035, "PBEsol": -0.036}, "agreement": "The methods agree on the sign. They span 0.007, or 19% of their mean size.", "lowest_site_near_the_fault": {"height_ang": 2.92, "segregation_energy_eV": {"r2SCAN": -0.103, "HSE06": -0.104, "PBEsol": -0.089}}, "sites": [{"height_ang": 0.32, "segregation_energy_eV": {"r2SCAN": -0.042, "HSE06": -0.035, "PBEsol": -0.036}, "r2SCAN": {"without_the_guest": {"stacking": "hexagonal", "neighbours_ang": "4 N at 1.947", "bader_charge_e": 1.67}, "neighbours_ang": "4 N at 2.054", "move_off_the_site_ang": 0.05, "bader_charge_e": 2.32, "gap_on_a_mesh_that_misses_the_band_edges_eV": 3.01}}, {"height_ang": -2.27, "segregation_energy_eV": {"r2SCAN": 0.137, "HSE06": 0.145, "PBEsol": 0.129}, "r2SCAN": {"without_the_guest": {"stacking": "hexagonal", "neighbours_ang": "4 N at 1.948", "bader_charge_e": 1.66}, "neighbours_ang": "1 N at 2.045, 3 N at 2.053", "move_off_the_site_ang": 0.0, "bader_charge_e": 2.3, "gap_on_a_mesh_that_misses_the_band_edges_eV": 2.95}}, {"height_ang": 2.92, "segregation_energy_eV": {"r2SCAN": -0.103, "HSE06": -0.104, "PBEsol": -0.089}, "r2SCAN": {"without_the_guest": {"stacking": "cubic", "neighbours_ang": "4 N at 1.947", "bader_charge_e": 1.66}, "neighbours_ang": "3 N at 2.051, 1 N at 2.065", "move_off_the_site_ang": 0.05, "bader_charge_e": 2.31, "gap_on_a_mesh_that_misses_the_band_edges_eV": 3.04}}, {"height_ang": -4.87, "segregation_energy_eV": {"r2SCAN": 0.171}, "r2SCAN": {"without_the_guest": {"stacking": "cubic", "neighbours_ang": "4 N at 1.948", "bader_charge_e": 1.66}, "neighbours_ang": "4 N at 2.051", "move_off_the_site_ang": 0.0, "bader_charge_e": 2.3, "gap_on_a_mesh_that_misses_the_band_edges_eV": 2.9}}, {"height_ang": 8.11, "segregation_energy_eV": {"r2SCAN": -0.001}, "r2SCAN": {"without_the_guest": {"stacking": "cubic", "neighbours_ang": "4 N at 1.948", "bader_charge_e": 1.66}, "neighbours_ang": "4 N at 2.052", "move_off_the_site_ang": 0.0, "bader_charge_e": 2.3, "gap_on_a_mesh_that_misses_the_band_edges_eV": 2.94}}, {"height_ang": -10.06, "role": "the reference", "stands_at_eV": 0.177, "r2SCAN": {"without_the_guest": {"stacking": "cubic", "neighbours_ang": "4 N at 1.948", "bader_charge_e": 1.66}, "neighbours_ang": "4 N at 2.052", "move_off_the_site_ang": 0.0, "bader_charge_e": 2.3, "gap_on_a_mesh_that_misses_the_band_edges_eV": 2.9}}], "clean_fault_r2SCAN": {"energy_mJ_per_m2": -52.3, "expansion_along_the_normal_ang": -0.007, "volume_for_each_site_ang3": 11.38}, "perfect_crystal_r2SCAN": {"space_group": "F-43m (216)", "unstrained_cell_to_which_the_indices_refer": {"a_ang": 4.499, "b_ang": 4.499, "c_ang": 4.499, "alpha": 90.0, "beta": 90.0, "gamma": 90.0}, "bulk_modulus_at_fixed_shape_and_sites_GPa": 196, "unstrained_gap_eV": 2.18}, "structures_r2SCAN": {"about": "The atoms are those nearest the guest, in Å from it, with z along the fault's normal.", "cell_ang": [[9.543, -5.51, 0.0], [0.0, 11.019, 0.0], [0.0, 0.0, 20.771]], "at_a_height_of_0.32_ang": ["Zr 0.000 0.000 0.000", "N -1.690 -0.976 -0.636", "N 0.000 1.952 -0.636", "N 1.690 -0.976 -0.636", "N 0.000 0.000 2.056", "N 0.000 0.000 -3.146", "Ga -1.630 -0.941 -2.600", "Ga 0.000 1.882 -2.600", "Ga 1.630 -0.941 -2.600", "Ga 1.622 2.808 0.052", "Ga 3.243 0.000 0.052", "Ga -1.621 -2.809 0.052", "Ga 1.621 -2.809 0.052", "Ga -3.243 0.000 0.052", "Ga -1.622 2.808 0.052", "Ga -1.621 -0.936 2.681", "Ga 0.000 1.872 2.681", "Ga 1.621 -0.936 2.681"], "at_the_reference": ["Zr 0.000 0.000 0.000", "N 1.674 0.967 -0.685", "N 0.000 -1.933 -0.685", "N -1.674 0.966 -0.685", "N 0.000 0.000 2.054", "Ga 1.616 2.806 0.004", "Ga 3.238 -0.004 0.004", "Ga -1.623 -2.802 0.004", "Ga 1.622 -2.802 0.004", "Ga -3.238 -0.004 0.004", "Ga -1.616 2.806 0.004", "Ga 1.617 0.933 -2.658", "Ga -1.625 -0.938 2.651", "Ga 1.625 -0.938 2.651", "Ga 0.000 -1.867 -2.658", "Ga 0.000 1.876 2.651", "Ga -1.617 0.933 -2.658"]}, "run_times": ["r²SCAN relaxation of the perfect crystal, in the DFT code (2 atoms): 8 s on 8 vCPUs (AMD EPYC).", "r²SCAN relaxation of a fault, with single points of it and of the perfect crystal, in the DFT code, 2 runs (16 to 34 atoms): 32 to 112 s each on 16 vCPUs (AMD EPYC).", "a search of a guest's sites and forms on the learned potential PET-MAD (192 atoms): 98 s on 16 vCPUs (Intel Xeon).", "r²SCAN runs of the wide cell without a guest, in the DFT code, 2 runs (192 atoms): 24 to 72 s each on 16 vCPUs (AMD EPYC, Intel Xeon).", "r²SCAN relaxation and single point of a guest at one site, in the DFT code, 6 runs (192 atoms): 287 to 530 s each on 16 vCPUs (AMD EPYC, Intel Xeon).", "HSE06 single points on r²SCAN's structures, in the DFT code (192 atoms): 69 s on one H100.", "PBEsol search for the perfect crystal's volume, in the DFT code (2 atoms): 4 s on 8 vCPUs (AMD EPYC).", "PBEsol single points on r²SCAN's structures, in the DFT code, 4 runs (192 atoms): 127 to 322 s each on 16 vCPUs (AMD EPYC, Intel Xeon)."]}